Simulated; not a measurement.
{"property": "nucleation of a metal on a surface: a small cluster", "metal": "Rh", "atoms": 3, "substrate": "Al(111)", "series": ["Rh clusters on Al(111), by the number of atoms", "Clusters of 3 atoms on Al(111), by the metal", "Clusters of 3 Rh atoms, by the substrate"], "slab": "The slab was cut from the bulk crystal, and its lowest 32 atoms are held. Its cell has 64 atoms.", "method": "Plane-wave PAW DFT, with a dipole correction, a 3×3 k-mesh and 0.15 eV of Gaussian smearing, from which the energies are extrapolated to none. r²SCAN+rVV10 (cutoff 450 eV) chose the structures. RPBE (420 eV) and PBEsol (420 eV) relaxed those again wherever they give a value, with no wider search. Each of these has its own lattice constant. In the DFT code each final energy had a search for lower electronic states with collinear spins, which doesn't try every magnetic order. There is no spin–orbit, zero-point or thermal term, and no vibrations were calculated. The free atom is in each method's lowest state, which needn't be the real atom's.", "search": "The learned potentials PET-MAD-S v1.6.0 and PET-OMat-S v1.0.0 (with D3) relaxed 424 random, grown and altered starts, some of them as deep as the lone adatom, and any that split or came within 4.3 Å of its periodic image was dropped. r²SCAN+rVV10 at 450 eV on a 2×2 k-mesh shifted off Γ began to relax 13 of their low structures, and went on with 5, of which 3 had the full settings. A potential also chose some of the relaxations' steps, but every structure here ends on DFT's own forces (at most 0.06 eV/Å, or 0.08 in the other relaxed methods). The lone adatom was relaxed from a structure that another search had found.", "definitions": "On the learned potentials most of this metal's clusters break bonds of this surface, so flat and heaped ones aren't compared. The energies are of the lowest structure that was met by relaxing clusters onto the surface, and include any reaction, so the binding against free atoms is only a lower bound. A positive binding is a gain.", "known_errors": "This method missed our own marks against measurements. In r²SCAN+rVV10, dimers' binding on metals had a median error of 47% (0.09 eV; always guessing the measured median gives 34%), too strong in 6 of 14, with the right sign in 10 of 11 changes over 0.1 eV. Lone atoms' binding, nearly all on metals, had a median error of 26% (0.53 eV; always guessing the measured median gives 15%), too strong in 21 of 26, with the right sign in 48 of 62 changes over 0.1 eV. Whether the flat cluster of six is the lower gave the observed wetting in 50 of 59 pairs, and wrongly said 'wets' in 9 and 'does not wet' in 0, while guessing that metals alone are wetted gets 50. No nitride, silica or passivated face was among these. A search of twice the effort from another seed, on 5 random pairs of this sort, ended over 0.1 eV lower for 3 of 10 structures and as much higher for 1 (by at most 0.6 eV, or 4% of that one's binding against free atoms).", "doubts": ["Some of these results are doubtful; see the notes after them."], "energies_eV": {"binding per atom, against lone adatoms": {"r²SCAN+rVV10": 0.63, "RPBE": 0.39, "PBEsol": 0.44}, "energy per atom over the bulk metal": {"r²SCAN+rVV10": -1.65, "RPBE": -1.65, "PBEsol": -1.58}, "binding per atom, against free atoms": {"r²SCAN+rVV10": 7.44, "RPBE": 6.64, "PBEsol": 8.25}}, "agreement_on_the_sign": {"binding per atom, against lone adatoms": "all 3 methods agree"}, "structures_in_r²SCAN+rVV10": {"surface_cell_ang": [[11.28, 0.0], [5.64, 9.77]], "lowest": {"shape": "planar", "distances_between_neighbours_ang": [3.05, 3.09], "each_atom's_nearest_in_the_slab_ang": ["Al 2.50, Al 2.53, Al 2.57, Al 2.61, Al 2.62, Al 2.64", "Al 2.46, Al 2.47, Al 2.48, Al 2.60, Al 2.61, Al 2.62", "Al 2.49, Al 2.54, Al 2.56, Al 2.59, Al 2.60, Al 2.64"], "heights_over_the_clean_slab's_highest_atom_but_H_ang": [-0.31, -0.51, -0.28], "slab_bonds_parted": {"Al–Al": 15}, "largest_move_of_a_slab_atom_but_H_ang": 2.4, "atoms'_Hirshfeld_moments_muB": [0.0, 0.0, 0.0], "moment_of_the_cell_muB": 0.0, "work_function_eV": 4.3, "binding_within_the_cluster_lifted_off_and_frozen_eV": 2.38, "binding_of_that_frozen_cluster_to_the_slab_eV": 19.94, "distance_to_its_periodic_image_ang": 7.1, "atoms_from_its_middle_ang": ["Rh -0.52 2.67 0.06", "Rh 0.98 0.02 -0.14", "Rh -0.46 -2.70 0.08"], "nearest_slab_atoms_ang": ["Al -0.41 -0.85 -1.96", "Al 1.00 1.72 -1.94", "Al 2.46 -0.78 -1.96", "Al 0.02 -1.28 2.08", "Al 0.06 1.37 2.11", "Al -0.39 4.15 -1.99", "Al -1.82 -3.24 -1.99", "Al 0.99 -3.24 -1.96", "Al -1.80 1.69 -1.95", "Al 1.01 -4.81 0.34", "Al 2.16 -2.20 0.52", "Al -1.81 -4.91 0.33", "Al -3.11 2.51 0.36", "Al 2.19 2.23 0.57", "Al -1.79 4.94 0.34", "Al -1.58 0.08 0.38", "Al -3.07 -2.40 0.36", "Al 1.01 4.81 0.33", "Al 2.29 0.02 2.40", "Al 3.95 0.01 0.43"]}}, "lone_adatom": {"binding_against_the_free_atom_eV": {"r²SCAN+rVV10": 6.81, "RPBE": 6.24, "PBEsol": 7.81}, "in_r²SCAN+rVV10": {"each_atom's_nearest_in_the_slab_ang": ["Al 2.41, Al 2.43, Al 2.43, Al 2.45, Al 2.45, Al 2.69"], "heights_over_the_clean_slab's_highest_atom_but_H_ang": [-0.47], "slab_bonds_parted": {"Al–Al": 4}, "largest_move_of_a_slab_atom_but_H_ang": 1.58, "atoms'_Hirshfeld_moments_muB": [0.0], "moment_of_the_cell_muB": 0.0, "work_function_eV": 4.14}}, "free_atom's_unpaired_electrons": {"r²SCAN+rVV10": 3.0, "RPBE": 3.0, "PBEsol": 3.0}, "bulk_metal_cohesive_energy_eV": {"r²SCAN+rVV10": 5.79, "RPBE": 4.99, "PBEsol": 6.68}, "clean_slab_in_r²SCAN+rVV10": {"work_function_eV": 4.14}, "other_runs": "Those of the lone adatom, the clean slab and the other references are in this pair's record of two atoms, and each smaller cluster's in its own.", "notes_on_the_results": {"doubts": ["On the learned potentials, bonds of the slab parted under 84% of the clusters of four that were let down on it. Such structures are many, so a lower one may well have been missed, for the lone adatom too."]}, "run_times": ["search for a cluster's structures on the learned potential PET-MAD-S v1.6.0 (67 atoms): 1,141 s on 8 vCPUs (AMD EPYC).", "search for a cluster's structures on the learned potential PET-OMat-S v1.0.0 (67 atoms): 968 s on 8 vCPUs (AMD EPYC).", "r²SCAN+rVV10 points of a first look at a cluster (first steps chosen on PET-MAD-S v1.6.0, corrected to them), in the DFT code, 5 runs (67 atoms): 96 to 209 s each on 8 vCPUs (AMD EPYC, Intel Xeon).", "r²SCAN+rVV10 points of a first look at a cluster (first steps chosen on PET-OMat-S v1.0.0, corrected to them), in the DFT code, 2 runs (67 atoms): 95 to 194 s each on 8 vCPUs (AMD EPYC, Intel Xeon).", "r²SCAN+rVV10 points that relax a cluster, with the search for lower states (first steps chosen on PET-OMat-S v1.0.0, corrected to them), in the DFT code, 2 runs (67 atoms): 228 to 372 s each on 16 vCPUs (AMD EPYC, Intel Xeon).", "search for a cluster's structures at the lone adatom's depth, on the learned potential PET-MAD-S v1.6.0, 2 runs (67 atoms): 110 to 118 s each on 16 vCPUs (Intel Xeon).", "search for a cluster's structures at the lone adatom's depth, on the learned potential PET-OMat-S v1.0.0, 2 runs (67 atoms): 59 to 93 s each on 16 vCPUs (AMD EPYC, Intel Xeon).", "r²SCAN+rVV10 points of a first look at a cluster (first steps chosen on PET-MAD-S v1.6.0, corrected to them), in the DFT code, 2 runs (67 atoms): 19 to 22 s each on one H100.", "r²SCAN+rVV10 points of a first look at a cluster (first steps chosen on PET-OMat-S v1.0.0, corrected to them), in the DFT code, 2 runs (67 atoms): 16 to 26 s each on one H100.", "r²SCAN+rVV10 points that relax a cluster, with the search for lower states (first steps chosen on PET-OMat-S v1.0.0, corrected to them), in the DFT code (67 atoms): 29 s on one H100.", "RPBE points that relax a cluster, with the search for lower states (first steps chosen on PET-OMat-S v1.0.0, corrected to them), in the DFT code (67 atoms): 21 s on one H100.", "PBEsol points that relax a cluster, with the search for lower states (first steps chosen on PET-OMat-S v1.0.0, corrected to them), in the DFT code (67 atoms): 18 s on one H100.", "r²SCAN+rVV10 single points of a cluster lifted off its slab, with the search for lower states, in the DFT code (3 atoms): 39 s on one H100."]}